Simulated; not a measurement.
{"property": "local vibrational modes of a defect", "host": "α-quartz SiO₂", "formula": "SiO2", "defect": "Ga on a site of Si paired with an interstitial H", "symbol": "Ga_Si–H_i", "charge": "0", "space_group_of_the_host": "P3_221", "series": ["Local modes of an interstitial H paired with another defect, in α-quartz SiO₂", "Local modes of Ga_Si–H_i in α-quartz SiO₂, by charge", "Local modes of Ga_Si–H_i(0) across hosts"], "method": "Every value is calculated by DFT, and not measured, in the plane-wave PAW program VASP 6.6.1, and is in the meta-GGA r²SCAN unless it's under another method's name. The cell has 72 sites, on the lattice of r²SCAN in our DFT code, with one mean-value k-point, a cutoff of 500 eV and the PAW files Ga_d_GW, H_GW, O_GW_new and Si. Each run began with a rough one in PBEsol. The form and spin that it starts from were the lowest at this charge in HSE06, in a search of many sites, shapes and spins in our DFT code, on an earlier build, in which this charge is stable for some Fermi levels. That leaves out states whose carrier spreads into the host's bands. Such a search misses a lower form in about 4% of cases. r²SCAN relaxed that start, and moved the light atom (H#1) by ±0.02 Å along three axes. The other force constants began as the perfect supercell's in r²SCAN, with guessed springs for new bonds. Those that a local mode needs were then calculated, by further moves along it, until at least 95% of it lay along calculated moves. That analysis is by our own code. To compare methods, the screened hybrid HSE06 and the GGAs PBEsol and RPBE were each set to relax the defect in that cell, and to move it there along the highest of those modes, up to three (only the highest of a degenerate set), allowing for a small change in their shape. All keep that one lattice. Each method's own would change its values. A stretch's anharmonic levels solve Schrödinger's equation on r²SCAN's curve along that mode alone. That leaves out its coupling to bends, rotation and the neighbours' own motion, which matters most for H between two atoms or in a strong hydrogen bond. There is no dispersion term, spin–orbit coupling, temperature or zero-point expansion of the lattice.", "lab_check": "For modes of H, r²SCAN passed a check against 43 measured lines, mostly stretches, in Si, Ge, III–V and II–VI compounds and oxides. Taking the anharmonic fundamental where one is given, it was 3.3% off on average and 12% at worst, and its changes between defects in one host were 15% off, with the right sign in all 61 that were over 3%. Ten of those stretches have only a harmonic value, which was 5% too high on average. With the same anharmonic shifts, HSE06 was about 4% off (mostly too high), PBEsol 6% (mostly too low) and RPBE 3%. Over both H and heavier atoms, 45 isotope shifts were 4.6% off. Most of the measured lines were read in abstracts, reviews and tables, and no mode in a gap of the host's bands was among them.", "known_error": "In 95 defects in oxides, nitrides and other crystals with wide gaps, a cell of about twice this size changed local modes by 0.5% on average and 2.6% at most, but for one that relaxed otherwise. A 2×2×2 k-mesh changed those of about 120 defects by 0.2% on average and 3% at most. Harder PAW files at 950 eV changed 115 defects' modes by 0.5% on average and 7% at most. Moving every atom changed three defects' by at most 0.2%. A mode near a band's edge can count as local in one cell and not in another, and one can be missed if it's weakly localised, above all in a gap, or if it lies mostly on a displaced neighbour. Under 1,000 cm⁻¹ HSE06's values, which come from its forces, are now and then rough. ", "definitions": "A local mode here lies outside the perfect crystal's phonon bands (over 1% above their top, or in a gap and 2.5% clear of them), and has at least 30% of its kinetic energy on the light atoms and their neighbours. The defect's other atoms may have modes of their own, which are given apart, and only where they were calculated and lie over 2% above the bands. The point group is that of the atoms within about 3 Å of the defect, to 0.05 Å. Modes that it makes degenerate are given as one, at their mean, since the cell's shape and its k-points can split them, and can lower the point group too. Wavenumbers are harmonic unless they're called anharmonic, and are for each element's commonest isotope. Whether a mode shows in infrared absorption or Raman scattering isn't calculated. A light atom's force constants and own wavenumbers are with every other atom held, along its three principal axes, and aren't lines of a spectrum. Its quartiles are those of the wavenumbers among which its kinetic energy along that axis is shared once all atoms move. Inside the host's bands these are rough, since they rest mostly on the perfect crystal's force constants, and are no sharp lines. A small v is a vacancy.", "notes": ["In the run with a net spin of 2 μB the energy stopped changing before the density was self-consistent, so that energy is rough."], "structure_in_r²SCAN": {"shape": "One Ga lies on a 4-fold site of Si, with 4 O at 1.77 to 2.01 Å. One H lies between the sites, with 1 O at 0.98 Å. Those two atoms are 2.47 Å apart.", "point_group": "C1", "atoms_Å": {"H#1": "0.000 0.000 0.000", "O#2": "-0.020 0.956 0.210", "Ga#3": "1.159 1.858 -1.146", "O#4": "-0.030 -2.136 -0.328"}, "largest_force_left_eV/Å": 0.006}, "electrons_in_r²SCAN": {"net_spin_μB": 0, "least_gap_within_one_spin_at_the_k_point_eV": 6.58, "energies_of_other_net_spins_above_it_unrelaxed_eV": {"2 μB": 6.62}}, "top_of_the_host's_phonon_bands_in_r²SCAN": "1226 cm⁻¹, from the force constants of a perfect cell of 144 sites. Those lack the long-range field of the longest longitudinal optical waves, which may lie higher, or in a gap. Without that field a gap among the optical bands can also close, and a mode in it then isn't listed.", "local_modes": [{"r²SCAN_wavenumber_cm⁻¹": 3524, "degeneracy": 1, "lies": "187% above the host's phonon bands", "motion": "It mainly stretches O#2–H#1.", "shares_of_its_kinetic_energy": {"H#1": 0.94, "O#2": 0.06}, "moves_for_a_longest_of_1": {"H#1": "0.04 -0.98 -0.21", "O#2": "0.00 0.06 0.01"}, "changes_of_bonds_with_those_moves": {"H#1–O#2": 1.06}, "direction_of_H#1's_move": "78° from the c axis", "isotopes_in_r²SCAN": [{"change": "D in place of H at H#1", "wavenumber_cm⁻¹": 2566, "shift_cm⁻¹": -958.0, "ratio_of_H's_to_D's": 1.373}, {"change": "¹⁸O in place of ¹⁶O at O#2", "wavenumber_cm⁻¹": 3513, "shift_cm⁻¹": -11.5}], "anharmonic_in_r²SCAN": {"fundamental_cm⁻¹": 3322, "change_from_the_harmonic_%": -5.7, "first_overtone_cm⁻¹": 6425, "fundamental_with_D_cm⁻¹": 2460, "ratio_of_H's_to_D's": 1.35, "change_in_O#2–H#1_in_Å_and_energy_in_eV": ["-0.256 2.866", "-0.128 0.489", "0.000 0.000", "0.128 0.261", "0.256 0.785", "0.383 1.330", "0.511 1.783"]}, "by_method_cm⁻¹": {"r²SCAN": 3524, "HSE06": 3589, "PBEsol": 3329, "RPBE": 3468}, "methods'_range_as_%_of_their_mean": 7.5}], "light_atoms_in_r²SCAN": [{"atom": "H#1", "neighbours_Å": {"O#2": 0.979}, "nearest_N_O_or_F_that_it_faces": "O#4, at 2.16 Å from it and 3.14 Å from O#2, with an angle of 176° at the H", "principal_axes": [{"axis": "0.04 -0.98 -0.21", "force_constant_eV/Å²": 43.4, "own_wavenumber_cm⁻¹": 3420, "quartiles_cm⁻¹": [3520, 3520, 3520]}, {"axis": "0.89 0.13 -0.44", "force_constant_eV/Å²": 4.62, "own_wavenumber_cm⁻¹": 1117, "quartiles_cm⁻¹": [1120, 1170, 1190]}, {"axis": "0.46 -0.17 0.87", "force_constant_eV/Å²": 1.02, "own_wavenumber_cm⁻¹": 524, "quartiles_cm⁻¹": [520, 530, 550]}], "harmonic_zero_point_energy_saved_by_D_meV": 89}], "bonds_by_method_Å": {"H#1–O#2": {"r²SCAN": 0.979, "HSE06": 0.975, "PBEsol": 0.996, "RPBE": 0.984}, "H#1···O#4": {"r²SCAN": 2.161, "HSE06": 2.159, "PBEsol": 2.081, "RPBE": 2.152}}, "host_crystal": {"primitive_cell_Å": ["4.9192 0.0000 0.0000", "-2.4596 4.2602 0.0000", "0.0000 0.0000 5.4160"], "supercell_matrices": {"72 sites": [[-1, -2, -1], [1, 2, -1], [2, 0, -1]]}}, "run_times": ["r²SCAN relaxation, force constants and local modes, in VASP, in the small cell (73 atoms): 1,699 s on 16 vCPUs (AMD EPYC).", "HSE06 relaxation and displacements, in VASP, in the small cell (73 atoms): 2,558 s on 16 vCPUs (AMD EPYC).", "PBEsol relaxation and displacements, in VASP, in the small cell (73 atoms): 197 s on 16 vCPUs (AMD EPYC).", "RPBE relaxation and displacements, in VASP, in the small cell (73 atoms): 352 s on 16 vCPUs (AMD EPYC).", "r²SCAN single point at another spin, in VASP, in the small cell (73 atoms): 182 s on 16 vCPUs (AMD EPYC)."]}